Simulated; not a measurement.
{"subject": "Diffusion of As in place of Si, with one Si vacancy, along the (114)[1-10] symmetric tilt boundary of WSi2 (C11b)", "series": ["Vacancies, alone or with a guest, diffusing along the (114)[1-10] symmetric tilt boundary of WSi2 (C11b), in which the moving element changes", "Diffusion of As in place of Si, with one Si vacancy, along grain boundaries of WSi2 (C11b), in which the boundary changes"], "method": "Plane-wave PAW r²SCAN, at a cutoff of 390 eV, with no spin–orbit coupling, zero-point energy, tunnelling or entropy. The periodic cell has 144 sites and one defect, 9.1 Å from its images. Its size is fixed, as are the atoms at its second boundary, 12.0 Å away. The perfect crystal's cell has 81 sites, and meshes that are about as dense. The perfect crystal's lowest form was also relaxed in r²SCAN in a cell of 432 sites. That changes its lowest energy by -0.36 eV in r²SCAN, -0.30 eV in PBEsol and -0.30 eV in RPBE, and the segregation energies count from there. The perfect crystal's barriers are still the smaller cell's. A learned potential proposed the defect's forms and the hops between them, some of several atoms at once, within about 4.5 Å of the boundary. An optimiser of ours then relaxed on r²SCAN's forces the forms that might be lowest, and the forms and saddles of the lowest routes, aiming at 0.03 eV/Å, on 4 k-points and with a Gaussian smearing of 0.25 eV. Those runs had no spin. It passed by those of the host's hops that the potential, corrected by the case's DFT results, put about 0.3 eV or more under their route's top. Hops in which atoms pass from site to site in a ring round the cell, or that take an antisite about half its width from the rest of the defect, were left out. Each relaxed hop was traced from end to end, in steps that move no atom by more than about 1 Å, so a short one may have no points but its ends and its top. No frequencies were calculated. Each energy is a single point on 29 k-points, with a search for lower electronic states, extrapolated from a smearing of 0.15 eV. There the program solves a few k-points and interpolates to the rest, and the search's trials take a coarser mesh. The other methods are such single points on r²SCAN's deciding structures, on 29 k-points, scaled to their own volume of WSi2: PBEsol (330 eV, lengths × 0.9988) and RPBE (330 eV, lengths × 1.011). Lengths, charges and moments are r²SCAN's. A route is a chain of hops that carries As on without end, at least partly along the named direction, and its migration barrier is its highest point over that defect's lowest form. A guest and its vacancy or extra atom travel together, within about half the cell's width, so routes on which they part are left out. Of the host's atoms only Si was sent from site to site, so forms and routes with antisites weren't sought, though any that turned up count. They could raise or lower the barrier. Each migration barrier counts from the lowest state in its own cell, so where the boundary binds the mover it can have a higher one than the crystal and still carry more.", "known_errors": "In random cases without a gap, a second search, twice as hard and on another potential, changed the easiest direction's value by 0.03 eV on average (2% of the mean value), and by over 0.1 eV in 4 of 32, and the other direction's by 0.02 eV on average (1% of the mean value), and by over 0.1 eV in 3 of 32. In tests, mostly of metals' grain boundaries, a new search in a cell of about twice the area changed the easiest direction's value by 0.15 eV on average (8% of the mean value), and by over 0.1 eV in 7 of 12, and the other direction's by 0.13 eV on average (6% of the mean value), and by over 0.1 eV in 3 of 11. One ordered boundary or interface at 0 K isn't a real one, which is more disordered and has many routes. In MoSi2 and WSi2 a defect's energy can converge slowly with the cell's size. So a weak binding's sign may differ at a lower coverage. ", "lab_check": "Too few measurements could be compared to pass or fail our migration barriers in conducting compounds. The mean error of r²SCAN was 1.56 eV for 3 loosely measured activation energies of guests in films of TiN (205% of their size, with all of ours too high). Such measurements disagree widely, and a film may have open gaps between its grains.", "clean_boundary": {"method": "r²SCAN", "crystal": "C11b", "disorientation_deg": 81.48, "energy_J_m2": 2.038, "excess_volume_A": 0.17, "work_of_separation_J_m2": 3.56, "roomiest_hole_radius_A": 2.04, "roomiest_hole_radius_in_the_bulk_A": 1.74, "repeat_in_coincidence_cells": 1, "found_by": "A search of 1,028 trials on interatomic potentials, ranked by the learned PET-MAD, varied the grains' slide, the boundary's number of atoms and its repeat, at the crystal's composition. r²SCAN relaxed the lowest candidates, and this is the lowest of those that ended soundly, or the simplest that ties with it. Another form lies within 3% of its energy."}, "in_the_perfect_crystal": [{"defect": "As in place of Si, with one Si vacancy", "searched": {"PET-MAD": {"starts": 42, "forms": 11, "paths": 15}, "r²SCAN": {"forms": 3, "paths": 2}}, "forms": [{"form": "A", "As": {"neighbours_A": {"W": [2.57, 2.57, 2.57, 2.57, 2.8], "Si": [2.76, 2.77, 2.77, 2.77, 3.23, 3.23, 3.23, 3.23]}, "next_atom_beyond_those_A": 3.96, "Voronoi_volume_A3": 15.7, "from_the_nearest_Si_site_A": 0.2, "Bader_charge_e": -0.59}, "emptiest_Si_site_before_it_was_emptied": {"neighbours_A": {"Si": [2.58, 2.63, 2.63, 2.63, 2.63, 3.21, 3.21, 3.21, 3.21], "W": [2.61, 2.61, 2.61, 2.61, 2.61]}, "next_atom_beyond_those_A": 4.12, "Voronoi_volume_A3": 13.4}, "nearest_atom_to_that_site_now_A": 2.37, "As_to_that_A": 2.37, "over_the_lowest_form_eV": {"r²SCAN": 0.0}}, {"form": "B", "As": {"neighbours_A": {"W": [2.54, 2.6, 2.65, 2.65, 2.78], "Si": [2.63, 2.63, 2.69, 2.78, 3.04, 3.04]}, "next_atom_beyond_those_A": 3.34, "Voronoi_volume_A3": 15.3, "from_the_nearest_Si_site_A": 0.18, "Bader_charge_e": -0.5}, "emptiest_Si_site_before_it_was_emptied": {"neighbours_A": {"Si": [2.58, 2.63, 2.63, 2.63, 2.63, 3.21, 3.21, 3.21, 3.21], "W": [2.61, 2.61, 2.61, 2.61, 2.61]}, "next_atom_beyond_those_A": 4.12, "Voronoi_volume_A3": 13.4}, "nearest_atom_to_that_site_now_A": 2.43, "As_to_that_A": 2.45, "over_the_lowest_form_eV": {"r²SCAN": 0.18}}, {"form": "C", "As": {"neighbours_A": {"W": [2.59, 2.59, 2.63, 2.64, 2.64], "Si": [2.64, 2.64, 2.64, 2.71, 2.71, 3.22, 3.22, 3.34]}, "next_atom_beyond_those_A": 3.99, "Voronoi_volume_A3": 14.0, "from_the_nearest_Si_site_A": 0.06, "Bader_charge_e": -0.59}, "emptiest_Si_site_before_it_was_emptied": {"neighbours_A": {"Si": [2.58, 2.63, 2.63, 2.63, 2.63, 3.21, 3.21, 3.21, 3.21], "W": [2.61, 2.61, 2.61, 2.61, 2.61]}, "next_atom_beyond_those_A": 4.12, "Voronoi_volume_A3": 13.4}, "nearest_atom_to_that_site_now_A": 2.44, "As_to_that_A": 3.15, "over_the_lowest_form_eV": {"r²SCAN": 0.38}}], "main_hops": [{"hop": 1, "between_forms": ["B", "B"], "atoms_that_move_A": [["As", 2.27]], "As_at_the_top": {"neighbours_A": {"W": [2.4, 2.4], "Si": [2.46, 2.46]}, "next_atom_beyond_those_A": 2.92, "Voronoi_volume_A3": 16.9, "Bader_charge_e": -0.48}, "top_over_its_two_ends_eV": {"r²SCAN": [0.73, 0.73]}, "top_over_the_lowest_form_eV": {"r²SCAN": 0.91}}, {"hop": 2, "between_forms": ["B", "C"], "atoms_that_move_A": [["Si", 2.41]], "Si_at_the_top": {"neighbours_A": {"Si": [2.37, 2.39], "W": [2.38, 2.4]}, "next_atom_beyond_those_A": 2.85, "Voronoi_volume_A3": 16.4, "Bader_charge_e": 0.06}, "top_over_its_two_ends_eV": {"r²SCAN": [0.82, 0.62]}, "top_over_the_lowest_form_eV": {"r²SCAN": 1.0}}], "lowest_route_in_any_direction": {"hops_in_a_repeat": 10, "repeat_A": 4.54, "highest_hop": 2, "migration_barrier_eV": {"r²SCAN": 1.0, "PBEsol": 0.99, "RPBE": 0.91}}}], "at_the_boundary": [{"defect": "As in place of Si, with one Si vacancy", "searched": {"PET-MAD": {"starts": 292, "forms": 297, "paths": 245}, "r²SCAN": {"forms": 33, "paths": 17, "further_tops_looked_at": 9}}, "forms": [{"form": "A", "As": {"height_A": 0.25, "neighbours_A": {"W": [2.63, 2.66, 2.67, 2.7, 2.93], "Si": [2.77, 2.84, 2.94]}, "next_atom_beyond_those_A": 3.25, "Voronoi_volume_A3": 17.8, "from_the_nearest_Si_site_A": 1.11, "Bader_charge_e": -0.49}, "emptiest_Si_site_before_it_was_emptied": {"height_A": 0.21, "neighbours_A": {"Si": [2.33, 2.33, 2.53, 2.56, 2.79, 3.0], "W": [2.45, 2.55, 2.67, 2.94]}, "next_atom_beyond_those_A": 3.39, "Voronoi_volume_A3": 13.5}, "nearest_atom_to_that_site_now_A": 1.49, "As_to_that_A": 1.49, "over_the_lowest_form_eV": {"r²SCAN": 0.0}}, {"form": "B", "As": {"height_A": 0.88, "neighbours_A": {"W": [2.54, 2.62, 2.68, 2.76, 2.86], "Si": [2.74, 2.78, 3.06, 3.14]}, "next_atom_beyond_those_A": 3.26, "Voronoi_volume_A3": 17.3, "from_the_nearest_Si_site_A": 0.34, "Bader_charge_e": -0.5}, "emptiest_Si_site_before_it_was_emptied": {"height_A": 0.21, "neighbours_A": {"Si": [2.33, 2.33, 2.53, 2.56, 2.79, 3.0], "W": [2.45, 2.55, 2.67, 2.94]}, "next_atom_beyond_those_A": 3.39, "Voronoi_volume_A3": 13.5}, "nearest_atom_to_that_site_now_A": 1.68, "As_to_that_A": 2.01, "host_atoms_well_off_their_sites": 2, "over_the_lowest_form_eV": {"r²SCAN": 0.01}}, {"form": "C", "As": {"height_A": 0.17, "neighbours_A": {"Si": [2.45, 2.7, 2.93], "W": [2.54, 2.6, 2.64, 2.78, 2.86]}, "next_atom_beyond_those_A": 3.12, "Voronoi_volume_A3": 16.1, "from_the_nearest_Si_site_A": 1.28, "Bader_charge_e": -0.61}, "emptiest_Si_site_before_it_was_emptied": {"height_A": 0.21, "neighbours_A": {"Si": [2.33, 2.33, 2.53, 2.56, 2.79, 3.0], "W": [2.45, 2.55, 2.67, 2.94]}, "next_atom_beyond_those_A": 3.39, "Voronoi_volume_A3": 13.5}, "nearest_atom_to_that_site_now_A": 1.47, "As_to_that_A": 3.67, "host_atoms_well_off_their_sites": 1, "over_the_lowest_form_eV": {"r²SCAN": 0.47}}, {"form": "D", "As": {"height_A": 0.17, "neighbours_A": {"W": [2.42, 2.51, 2.65], "Si": [2.47, 2.52, 2.87, 2.99]}, "next_atom_beyond_those_A": 3.07, "Voronoi_volume_A3": 16.3, "from_the_nearest_Si_site_A": 0.43, "Bader_charge_e": -0.61}, "emptiest_Si_site_before_it_was_emptied": {"height_A": 1.59, "neighbours_A": {"Si": [2.33, 2.38, 2.54, 2.66, 2.94], "W": [2.55, 2.56, 2.59, 2.62, 2.71]}, "next_atom_beyond_those_A": 3.19, "Voronoi_volume_A3": 13.1}, "nearest_atom_to_that_site_now_A": 1.92, "As_to_that_A": 1.92, "over_the_lowest_form_eV": {"r²SCAN": 0.98}}, {"form": "E", "As": {"height_A": 0.13, "neighbours_A": {"Si": [2.36, 2.39, 2.57, 2.69, 2.83], "W": [2.46, 2.61, 2.78, 2.81]}, "next_atom_beyond_those_A": 3.16, "Voronoi_volume_A3": 14.2, "from_the_nearest_Si_site_A": 0.13, "Bader_charge_e": -0.81}, "emptiest_Si_site_before_it_was_emptied": {"height_A": 0.21, "neighbours_A": {"Si": [2.33, 2.33, 2.53, 2.56, 2.79, 3.0], "W": [2.45, 2.55, 2.67, 2.94]}, "next_atom_beyond_those_A": 3.39, "Voronoi_volume_A3": 13.5}, "nearest_atom_to_that_site_now_A": 2.0, "As_to_that_A": 4.44, "over_the_lowest_form_eV": {"r²SCAN": 1.19}}, {"form": "F", "As": {"height_A": 0.04, "neighbours_A": {"Si": [2.38, 2.39, 2.75, 2.82], "W": [2.47, 2.59, 2.72, 2.96]}, "next_atom_beyond_those_A": 3.2, "Voronoi_volume_A3": 15.6, "from_the_nearest_Si_site_A": 0.28, "Bader_charge_e": -0.69}, "emptiest_Si_site_before_it_was_emptied": {"height_A": 0.65, "neighbours_A": {"Si": [2.38, 2.39, 2.52, 2.53, 2.79, 2.94], "W": [2.49, 2.53, 2.62, 2.76]}, "next_atom_beyond_those_A": 3.34, "Voronoi_volume_A3": 13.3}, "nearest_atom_to_that_site_now_A": 1.81, "As_to_that_A": 2.33, "host_atoms_well_off_their_sites": 1, "over_the_lowest_form_eV": {"r²SCAN": 1.63}}, {"form": "G", "As": {"height_A": 3.0, "neighbours_A": {"W": [2.61, 2.65, 2.65, 2.68, 2.7], "Si": [2.64, 2.67, 2.68, 2.77, 3.03, 3.09, 3.3, 3.31]}, "next_atom_beyond_those_A": 3.74, "Voronoi_volume_A3": 15.4, "from_the_nearest_Si_site_A": 0.14, "Bader_charge_e": -0.54}, "emptiest_Si_site_before_it_was_emptied": {"height_A": 2.6, "neighbours_A": {"Si": [2.56, 2.58, 2.58, 2.62, 2.63], "W": [2.58, 2.6, 2.62, 2.62, 2.64]}, "next_atom_beyond_those_A": 3.16, "Voronoi_volume_A3": 13.3}, "nearest_atom_to_that_site_now_A": 1.86, "As_to_that_A": 2.52, "host_atoms_well_off_their_sites": 1, "over_the_lowest_form_eV": {"r²SCAN": 1.8}}, {"form": "H", "As": {"height_A": 2.63, "neighbours_A": {"W": [2.57, 2.64, 2.69, 2.69, 2.76], "Si": [2.58, 2.64, 2.71, 2.72]}, "next_atom_beyond_those_A": 3.04, "Voronoi_volume_A3": 15.6, "from_the_nearest_Si_site_A": 0.2, "Bader_charge_e": -0.52}, "emptiest_Si_site_before_it_was_emptied": {"height_A": 3.08, "neighbours_A": {"Si": [2.55, 2.63, 2.63, 2.63, 2.63, 3.08, 3.19, 3.2, 3.21], "W": [2.57, 2.61, 2.62, 2.65, 2.65]}, "next_atom_beyond_those_A": 4.09, "Voronoi_volume_A3": 13.4}, "nearest_atom_to_that_site_now_A": 2.29, "As_to_that_A": 2.43, "over_the_lowest_form_eV": {"r²SCAN": 2.4}}], "main_hops": [{"hop": 1, "between_forms": ["C", "E"], "atoms_that_move_A": [["Si", 1.61], ["As", 1.32]], "As_at_the_top": {"height_A": 0.29, "neighbours_A": {"Si": [2.39, 2.48, 2.6, 2.64, 2.81], "W": [2.44, 2.64, 2.69, 3.0]}, "next_atom_beyond_those_A": 3.12, "Voronoi_volume_A3": 14.6, "Bader_charge_e": -0.68}, "top_over_its_two_ends_eV": {"r²SCAN": [1.0, 0.28]}, "top_over_the_lowest_form_eV": {"r²SCAN": 1.47}}, {"hop": 2, "between_forms": ["D", "F"], "atoms_that_move_A": [["Si", 1.88]], "Si_at_the_top": {"height_A": 1.24, "neighbours_A": {"Si": [2.22, 2.52], "W": [2.36, 2.39, 2.45], "As": [2.37]}, "next_atom_beyond_those_A": 2.79, "Voronoi_volume_A3": 13.7, "Bader_charge_e": -0.01}, "top_over_its_two_ends_eV": {"r²SCAN": [1.0, 0.35]}, "top_over_the_lowest_form_eV": {"r²SCAN": 1.98}}, {"hop": 3, "between_forms": ["H", "one that isn't listed"], "atoms_that_move_A": [["Si", 2.44]], "Si_at_the_top": {"height_A": 3.93, "neighbours_A": {"Si": [2.34, 2.41], "W": [2.39, 2.41]}, "next_atom_beyond_those_A": 2.76, "Voronoi_volume_A3": 16.0, "Bader_charge_e": 0.06}, "top_over_the_lowest_form_eV": {"r²SCAN": 3.03}}, {"hop": 4, "between_forms": ["G", "H"], "atoms_that_move_A": [["As", 2.32], ["Si", 0.87]], "As_at_the_top": {"height_A": 2.79, "neighbours_A": {"W": [2.41, 2.48, 2.81], "Si": [2.49, 2.52, 2.76, 2.97, 3.05]}, "next_atom_beyond_those_A": 3.08, "Voronoi_volume_A3": 16.7, "Bader_charge_e": -0.42}, "top_over_its_two_ends_eV": {"r²SCAN": [1.26, 0.65]}, "top_over_the_lowest_form_eV": {"r²SCAN": 3.05}}], "lowest_route_along_[1-10]": {"hops_in_a_repeat": 13, "repeat_A": {"[1-10]": 4.54, "[22-1]": 0.0}, "highest_hop": 2, "migration_barrier_eV": {"r²SCAN": 1.98, "PBEsol": 1.98, "RPBE": 1.86}}, "lowest_route_along_[22-1]": {"hops_in_a_repeat": 21, "repeat_A": {"[1-10]": 2.27, "[22-1]": 5.99}, "highest_hop": 4, "migration_barrier_eV": {"r²SCAN": 3.05, "PBEsol": 3.04, "RPBE": 2.85}}}], "result": {"in the perfect crystal": {"migration_barrier_eV": {"r²SCAN": 1.0, "PBEsol": 0.99, "RPBE": 0.91}}, "along [1-10]": {"migration_barrier_eV": {"r²SCAN": 1.98, "PBEsol": 1.98, "RPBE": 1.86}}, "along [22-1]": {"migration_barrier_eV": {"r²SCAN": 3.05, "PBEsol": 3.04, "RPBE": 2.85}}, "segregation_energy_eV_negative_if_bound": {"r²SCAN": -2.15, "PBEsol": -2.17, "RPBE": -2.0}, "easiest_top_over_the_lowest_state_in_the_perfect_crystal_eV": {"r²SCAN": -0.17, "PBEsol": -0.19, "RPBE": -0.15}, "easiest_direction_less_the_perfect_crystal_eV": {"r²SCAN": 0.98, "PBEsol": 0.98, "RPBE": 0.94}, "agreement": "The methods agree on the sign. In r²SCAN, PBEsol and RPBE the migration barrier is higher along the boundary. They span 0.04 eV, or 4% of the largest.", "with_the_segregation_energy_counted": {"about": "That difference plus the segregation energy is the change in the activation energy of the flux that this defect carries, while it's dilute and in equilibrium with the perfect crystal. A strongly bound one soon fills its sites, and then gains less. Another defect may carry more.", "easiest_direction_less_the_perfect_crystal_eV": {"r²SCAN": -1.17, "PBEsol": -1.18, "RPBE": -1.06}, "agreement": "The methods agree on the sign. In r²SCAN, PBEsol and RPBE that flux has a lower activation energy along the boundary. They span 0.12 eV, or 10% of the largest."}, "log10_rates": {"about": "The common logarithm of (kT/h) exp(−E/kT), per second, with that migration barrier as E. The prefactor is assumed, and entropies and correlation are left out, so it may be off by a few powers of ten. It's for a defect that is already there.", "at_100_C": {"easiest direction": {"r²SCAN": -13.9, "PBEsol": -13.9, "RPBE": -12.2, "spread": 1.7}, "perfect crystal": {"r²SCAN": -0.6, "PBEsol": -0.5, "RPBE": 0.6, "spread": 1.2}}, "at_400_C": {"easiest direction": {"r²SCAN": -1.7, "PBEsol": -1.7, "RPBE": -0.8, "spread": 0.9}, "perfect crystal": {"r²SCAN": 5.7, "PBEsol": 5.7, "RPBE": 6.3, "spread": 0.6}}}}, "structures": {"of": "As in place of Si, with one Si vacancy, at the boundary, relaxed in r²SCAN", "cell_A": [[6.8128, -5.9878, 0.0], [6.8128, 5.9878, 0.0], [0.0, 0.0, 24.0096]], "boundary_at_z_A": 12.0, "symbols": "W W W W W W Si Si Si Si Si Si Si Si Si Si Si Si Si Si Si Si Si Si W W W W W W W W W W W W W W W W W W W W W W W W W W W W W W W W W W W W W W W W W W Si Si Si Si Si Si Si Si Si Si Si Si Si Si Si Si Si Si Si Si Si Si Si Si Si Si Si Si Si Si Si Si Si Si Si Si Si Si Si Si Si Si Si Si Si Si Si Si Si Si Si Si Si Si Si Si Si Si Si Si Si Si Si Si Si Si Si Si Si Si Si Si Si Si Si Si As", "lowest_form_A": [[0.14, 4.98, 0.59], [4.12, 0.9, 22.95], [4.68, 4.98, 0.59], [8.66, 0.9, 22.95], [9.22, 4.98, 0.59], [13.2, 0.9, 22.95], [0.85, 2.56, 0.21], [2.73, 1.5, 1.09], [2.54, 4.21, 1.71], [1.9, 0.11, 22.13], [-0.33, 3.46, 22.42], [2.28, 4.47, 23.36], [5.39, 2.56, 0.21], [7.27, 1.5, 1.09], [7.08, 4.21, 1.71], [6.44, 0.11, 22.13], [4.22, 3.46, 22.42], [6.82, 4.47, 23.36], [9.93, 2.56, 0.21], [11.82, 1.5, 1.09], [11.62, 4.21, 1.71], [10.98, 0.11, 22.13], [8.76, 3.46, 22.42], [11.36, 4.47, 23.36], [0.38, 0.75, 2.12], [2.58, 2.48, 3.58], [0.31, 4.19, 5.06], [-1.98, 5.92, 6.54], [2.55, 1.66, 8.06], [0.23, 3.37, 9.49], [-1.92, 5.13, 10.94], [2.22, 0.9, 12.58], [1.97, 5.25, 14.12], [-0.26, 3.48, 15.64], [1.98, 1.78, 17.06], [4.23, 0.06, 18.54], [-0.32, 4.34, 20.04], [1.98, 2.64, 21.5], [4.92, 0.75, 2.12], [7.12, 2.47, 3.57], [4.85, 4.2, 5.07], [2.56, 5.92, 6.55], [7.09, 1.66, 8.02], [4.79, 3.37, 9.52], [2.48, 5.14, 11.01], [6.81, 0.96, 12.5], [6.48, 5.22, 14.1], [4.28, 3.49, 15.57], [6.51, 1.77, 17.05], [8.78, 0.07, 18.54], [4.22, 4.34, 20.03], [6.52, 2.64, 21.5], [9.46, 0.75, 2.12], [11.66, 2.47, 3.57], [9.39, 4.2, 5.06], [7.1, 5.92, 6.54], [11.63, 1.64, 8.03], [9.35, 3.36, 9.47], [7.13, 5.13, 10.98], [11.3, 0.97, 12.56], [11.0, 5.21, 14.13], [8.81, 3.48, 15.58], [11.05, 1.78, 17.06], [13.32, 0.06, 18.53], [8.76, 4.35, 20.03], [11.06, 2.64, 21.5], [0.28, 3.31, 2.6], [0.33, 5.9, 3.08], [2.58, 5.06, 4.11], [0.3, 1.62, 4.56], [2.56, 0.78, 5.58], [2.56, 3.35, 6.06], [0.29, 2.51, 7.06], [0.28, 5.08, 7.52], [2.54, 4.23, 8.58], [0.28, 0.79, 9.0], [0.27, 5.93, 9.99], [2.45, 2.61, 10.59], [0.12, 1.64, 11.38], [-0.15, 1.8, 13.68], [2.02, 2.68, 14.53], [2.0, 0.06, 15.07], [-0.28, 0.91, 16.1], [1.99, 4.35, 16.54], [-0.29, 5.21, 17.55], [-0.3, 2.65, 18.03], [1.96, 3.48, 19.06], [1.96, 0.91, 19.54], [-0.31, 1.76, 20.52], [1.92, 5.21, 20.98], [4.82, 3.31, 2.6], [4.87, 5.9, 3.08], [7.12, 5.06, 4.11], [4.84, 1.63, 4.56], [7.11, 0.77, 5.56], [7.11, 3.35, 6.05], [4.82, 2.52, 7.08], [4.82, 5.08, 7.56], [7.08, 4.24, 8.54], [4.8, 0.81, 8.98], [4.79, 5.88, 10.14], [7.12, 2.56, 10.41], [4.52, 1.56, 11.37], [5.96, 3.38, 12.26], [4.06, 4.44, 13.06], [4.32, 1.73, 13.73], [6.59, 2.64, 14.59], [6.5, 0.01, 15.01], [4.25, 0.9, 16.1], [6.53, 4.34, 16.55], [4.24, 5.21, 17.56], [4.24, 2.64, 18.04], [6.5, 3.48, 19.06], [6.5, 0.91, 19.54], [4.23, 1.76, 20.52], [6.47, 5.21, 20.98], [9.36, 3.31, 2.6], [9.41, 5.9, 3.08], [11.66, 5.06, 4.11], [9.38, 1.62, 4.56], [11.65, 0.77, 5.57], [11.65, 3.35, 6.04], [9.37, 2.51, 7.06], [9.36, 5.09, 7.54], [11.62, 4.24, 8.52], [9.38, 0.78, 8.99], [9.36, 5.9, 10.1], [11.64, 2.51, 10.42], [9.14, 1.62, 11.36], [10.63, 3.41, 12.33], [8.66, 4.45, 13.05], [8.89, 1.76, 13.73], [11.2, 2.67, 14.6], [11.07, 0.07, 15.07], [8.79, 0.91, 16.1], [11.08, 4.35, 16.56], [8.78, 5.21, 17.56], [8.78, 2.64, 18.04], [11.04, 3.48, 19.06], [11.04, 0.91, 19.54], [8.77, 1.76, 20.52], [11.01, 5.21, 20.98], [0.25, 4.34, 12.25]], "top_of_the_easiest_route_A": [[0.14, 4.98, 0.59], [4.12, 0.9, 22.95], [4.68, 4.98, 0.59], [8.66, 0.9, 22.95], [9.22, 4.98, 0.59], [13.2, 0.9, 22.95], [0.85, 2.56, 0.21], [2.73, 1.5, 1.09], [2.54, 4.21, 1.71], [1.9, 0.11, 22.13], [-0.33, 3.46, 22.42], [2.28, 4.47, 23.36], [5.39, 2.56, 0.21], [7.27, 1.5, 1.09], [7.08, 4.21, 1.71], [6.44, 0.11, 22.13], [4.22, 3.46, 22.42], [6.82, 4.47, 23.36], [9.93, 2.56, 0.21], [11.82, 1.5, 1.09], [11.62, 4.21, 1.71], [10.98, 0.11, 22.13], [8.76, 3.46, 22.42], [11.36, 4.47, 23.36], [0.4, 0.75, 2.1], [2.61, 2.47, 3.56], [0.36, 4.19, 5.05], [-1.91, 5.91, 6.54], [2.61, 1.61, 8.01], [0.33, 3.41, 9.45], [-1.8, 5.11, 10.97], [2.09, 0.96, 12.72], [1.88, 5.25, 14.13], [-0.34, 3.51, 15.56], [1.92, 1.79, 17.09], [4.19, 0.07, 18.54], [-0.35, 4.35, 20.03], [1.96, 2.64, 21.51], [4.94, 0.75, 2.11], [7.15, 2.46, 3.56], [4.89, 4.19, 5.06], [2.63, 5.91, 6.54], [7.18, 1.64, 8.02], [4.91, 3.38, 9.5], [2.75, 5.15, 10.96], [6.58, 0.99, 12.6], [6.41, 5.22, 14.11], [4.2, 3.5, 15.59], [6.46, 1.8, 17.07], [8.73, 0.07, 18.54], [4.19, 4.35, 20.04], [6.5, 2.64, 21.5], [9.48, 0.75, 2.11], [11.69, 2.47, 3.57], [9.44, 4.18, 5.06], [7.16, 5.89, 6.5], [11.72, 1.65, 8.03], [9.41, 3.35, 9.51], [7.24, 5.08, 10.96], [11.12, 0.97, 12.66], [10.96, 5.22, 14.11], [8.74, 3.5, 15.58], [11.0, 1.8, 17.08], [13.28, 0.08, 18.53], [8.73, 4.35, 20.04], [11.04, 2.64, 21.51], [0.3, 3.31, 2.6], [0.36, 5.89, 3.08], [2.62, 5.05, 4.11], [0.34, 1.62, 4.54], [2.62, 0.78, 5.59], [2.62, 3.34, 6.07], [0.37, 2.52, 7.04], [0.37, 5.09, 7.53], [2.64, 4.15, 8.61], [0.26, 0.66, 8.8], [0.39, 5.91, 10.11], [0.89, 1.5, 10.77], [-0.41, 4.43, 13.09], [-0.29, 1.75, 13.55], [1.93, 2.65, 14.65], [1.92, 0.06, 15.11], [-0.35, 0.95, 16.06], [1.92, 4.37, 16.56], [-0.35, 5.22, 17.56], [-0.35, 2.64, 18.05], [1.92, 3.49, 19.07], [1.92, 0.91, 19.55], [-0.34, 1.76, 20.52], [1.9, 5.22, 20.98], [4.84, 3.31, 2.6], [4.89, 5.89, 3.08], [7.16, 5.04, 4.08], [4.88, 1.62, 4.56], [7.16, 0.76, 5.56], [7.16, 3.33, 6.04], [4.88, 2.49, 7.06], [4.86, 5.06, 7.55], [7.15, 4.18, 8.51], [4.9, 0.81, 9.0], [4.94, 5.94, 10.18], [7.15, 2.53, 10.41], [4.26, 1.6, 11.26], [5.84, 3.39, 12.13], [4.08, 4.48, 13.16], [4.27, 1.75, 13.69], [6.49, 2.68, 14.59], [6.45, 0.09, 15.07], [4.19, 0.93, 16.1], [6.47, 4.37, 16.55], [4.19, 5.22, 17.57], [4.19, 2.65, 18.05], [6.46, 3.49, 19.06], [6.47, 0.92, 19.54], [4.21, 1.76, 20.52], [6.45, 5.22, 20.98], [9.38, 3.31, 2.6], [9.44, 5.89, 3.08], [11.7, 5.06, 4.11], [9.43, 1.62, 4.56], [11.7, 0.76, 5.56], [11.71, 3.34, 6.05], [9.44, 2.5, 7.06], [9.45, 5.06, 7.54], [11.71, 4.22, 8.54], [9.49, 0.76, 8.97], [9.51, 5.85, 10.1], [11.91, 2.46, 10.53], [9.06, 1.51, 11.33], [10.5, 3.4, 12.16], [8.62, 4.45, 13.1], [8.77, 1.76, 13.7], [11.04, 2.66, 14.6], [11.01, 0.1, 15.11], [8.73, 0.93, 16.1], [11.01, 4.36, 16.55], [8.73, 5.22, 17.57], [8.73, 2.65, 18.05], [11.01, 3.49, 19.07], [11.01, 0.92, 19.55], [8.75, 1.76, 20.52], [10.99, 5.22, 20.98], [1.53, 3.38, 12.05]]}, "run_times": ["search for forms and paths on the learned potential PET-MAD (143 atoms): 3,049 s on 16 vCPUs (AMD EPYC).", "r²SCAN relaxations of forms, paths and saddles in the DFT code, 42 runs (80 to 143 atoms): 132 to 1,291 s each on 8 vCPUs (AMD EPYC, Intel Xeon).", "search for forms and paths on the learned potential PET-MAD, 12 runs (80 to 143 atoms): 2 to 346 s each on 8 vCPUs (AMD EPYC, Intel Xeon).", "r²SCAN single point, with a search for lower electronic states, in the DFT code, 13 runs (143 to 432 atoms): 25 to 60 s each on one H100.", "r²SCAN single point, with a search for lower electronic states, in the DFT code, 2 runs (143 to 144 atoms): 516 to 652 s each on 16 vCPUs (AMD EPYC, Intel Xeon).", "PBEsol stresses of the perfect crystal, for its lattice, in the DFT code (3 atoms): 22 s on 16 vCPUs (AMD EPYC).", "PBEsol single point, with a search for lower electronic states, in the DFT code, 7 runs (143 to 432 atoms): 17 to 29 s each on one H100.", "RPBE stresses of the perfect crystal, for its lattice, in the DFT code (3 atoms): 25 s on 16 vCPUs (AMD EPYC).", "RPBE single point, with a search for lower electronic states, in the DFT code, 8 runs (143 to 432 atoms): 17 to 31 s each on one H100.", "PBEsol single point, with a search for lower electronic states, in the DFT code (144 atoms): 18 s on one H200.", "r²SCAN single point, with a search for lower electronic states, in the DFT code, 7 runs (80 to 81 atoms): 202 to 643 s each on 8 vCPUs (AMD EPYC, Intel Xeon).", "PBEsol single point, with a search for lower electronic states, in the DFT code, 4 runs (80 to 81 atoms): 87 to 208 s each on 8 vCPUs (AMD EPYC, Intel Xeon).", "RPBE single point, with a search for lower electronic states, in the DFT code, 4 runs (80 to 81 atoms): 103 to 129 s each on 8 vCPUs (AMD EPYC, Intel Xeon).", "r²SCAN relaxation (80 atoms): 44 s on 8 vCPUs (AMD EPYC).", "r²SCAN relaxation (431 atoms): 18 s on one H100."]}